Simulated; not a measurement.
{"material": "amorphous Ge₃₈Si₁₄Se₃₃.₁S₁₄.₉", "family": "chalcogenide glasses", "design": {"Ge": 38, "As": 0, "Sb": 0, "Si": 14, "Ga": 0, "chalcogens": {"Se": 69, "S": 31}}, "nominal_atomic_percent": {"Ge": 38, "Si": 14, "Se": 33.12, "S": 14.88}, "method": "One small cell of this glass, which a learned potential quenched from the melt. r²SCAN-D3 in the DFT code relaxed the atoms without spin, in a cell whose volume the potential had set, and HSE06 was run on the result. A gap lies between a cell's highest filled and lowest empty levels at Γ. The gap without tail states leaves about four orbitals per hundred atoms out of each band. The formation energy is from the elements' crystals, with no correction. The quench is many orders of magnitude faster than any real melt's, and the glass has no hydrogen or pores, so a deposited film may be denser or lighter. This composition may crystallise or unmix when it is really melted. In tests r²SCAN-D3 lowered the potential's resting cells by 20 to 75 meV/atom, so the potential's structures are approximate.", "check_against_measurements": "None of these values has been checked against measurements.", "atoms_in_the_cell": {"Ge": 30, "S": 12, "Se": 26, "Si": 11}, "shows_crystalline_order": false, "formation_energy_ev_per_atom": -0.183, "r2scan_gap_ev": 0.412, "r2scan_gap_without_tail_states_ev": 1.592, "hse06_gap_ev": 0.679, "hse06_gap_without_tail_states_ev": 1.984, "relaxation": {"converged": true, "steps": 10, "energy_change_ev": -1.885, "largest_force_left_ev_per_angstrom": 0.048}, "structure_from_the_learned_potential": {"cubic_cell_side_angstrom": 12.923, "positions_angstrom": {"Ge": [[0.527, 9.362, 9.283], [6.796, 12.29, 6.601], [9.487, 7.723, 8.419], [11.391, 3.804, 8.699], [6.962, 12.576, 4.088], [0.08, 11.706, 0.9], [12.644, 5.472, 10.198], [5.275, 11.042, 1.181], [4.434, 11.561, 6.8], [3.813, 10.58, 4.61], [10.476, 10.786, 5.308], [11.637, 7.717, 9.802], [7.544, 7.669, 12.313], [1.316, 0.163, 5.407], [10.395, 8.471, 11.891], [12.834, 1.82, 11.143], [3.688, 2.691, 7.121], [8.184, 10.337, 7.486], [11.552, 4.926, 6.329], [11.435, 0.387, 8.405], [10.25, 10.859, 11.221], [8.282, 11.385, 9.811], [5.951, 10.936, 10.43], [7.257, 1.526, 7.752], [12.328, 11.464, 9.957], [5.64, 9.318, 12.225], [6.595, 5.661, 10.95], [1.989, 11.758, 3.302], [6.155, 1.69, 11.012], [4.682, 9.939, 8.595]], "S": [[4.748, 12.744, 10.83], [0.159, 2.085, 8.699], [10.835, 6.988, 2.665], [9.162, 9.545, 1.931], [1.728, 3.252, 11.765], [0.59, 9.615, 7.001], [7.207, 3.708, 3.041], [5.604, 2.668, 8.809], [12.224, 10.004, 3.874], [9.376, 12.415, 3.699], [4.052, 5.269, 3.907], [6.243, 5.466, 6.174]], "Se": [[1.3, 5.719, 1.704], [11.843, 12.898, 5.975], [6.02, 10.255, 3.48], [8.867, 2.894, 6.51], [8.437, 0.911, 9.846], [7.891, 4.159, 12.465], [7.193, 12.584, 0.856], [9.656, 6.636, 6.125], [3.317, 0.521, 2.135], [12.889, 2.159, 1.627], [3.22, 8.293, 4.781], [4.484, 4.239, 0.452], [6.931, 6.987, 1.68], [8.506, 5.465, 9.213], [5.206, 2.073, 5.261], [0.614, 6.196, 5.44], [2.738, 0.214, 7.497], [11.49, 4.872, 12.292], [3.505, 8.192, 11.738], [2.669, 6.815, 8.266], [1.452, 2.515, 4.935], [1.033, 12.44, 11.501], [12.544, 9.172, 0.409], [6.369, 8.629, 7.556], [10.586, 12.509, 0.223], [11.258, 4.029, 4.097]], "Si": [[12.442, 5.819, 3.386], [6.569, 4.789, 1.28], [0.428, 3.996, 0.32], [9.083, 11.654, 1.725], [11.245, 9.053, 2.293], [5.739, 4.142, 4.532], [2.0, 2.277, 2.718], [1.79, 7.981, 6.495], [8.175, 5.009, 6.937], [2.864, 8.7, 9.597], [3.148, 4.279, 2.283]]}}, "structure_relaxed_by_dft": {"cubic_cell_side_angstrom": 12.923, "positions_angstrom": {"Ge": [[0.342, 9.32, 9.227], [6.973, 12.205, 6.489], [9.301, 7.705, 8.416], [11.539, 3.841, 8.842], [6.932, 12.802, 3.97], [0.046, 11.574, 0.635], [0.047, 5.544, 10.203], [5.153, 10.962, 1.327], [4.61, 11.552, 6.87], [3.958, 10.726, 4.637], [10.571, 10.938, 5.049], [11.556, 7.54, 9.675], [7.42, 7.565, 12.145], [1.51, 0.061, 5.317], [10.223, 8.464, 11.66], [12.811, 1.742, 11.182], [3.575, 2.68, 7.193], [8.252, 10.338, 7.648], [11.653, 4.867, 6.499], [11.315, 0.551, 8.235], [10.123, 10.882, 11.051], [8.048, 11.556, 9.872], [5.74, 11.115, 10.61], [7.181, 1.426, 7.769], [12.168, 11.507, 9.685], [5.618, 9.368, 12.316], [6.68, 5.386, 10.967], [2.23, 11.785, 3.119], [5.878, 1.905, 11.043], [4.62, 10.057, 8.749]], "S": [[4.61, 12.922, 11.263], [0.22, 1.971, 8.773], [10.879, 6.939, 2.748], [9.154, 9.494, 1.968], [1.791, 3.152, 11.773], [0.612, 9.675, 6.938], [7.252, 3.784, 3.178], [5.539, 2.687, 8.662], [12.281, 10.2, 3.551], [9.417, 12.59, 3.524], [4.087, 5.345, 3.999], [6.255, 5.519, 6.281]], "Se": [[1.316, 5.718, 1.693], [12.021, 0.003, 5.868], [6.124, 10.298, 3.604], [8.73, 2.794, 6.424], [8.174, 1.068, 10.019], [7.991, 4.025, 12.665], [7.188, 12.333, 0.682], [9.721, 6.441, 6.216], [3.487, 0.752, 2.194], [12.872, 2.221, 1.706], [3.134, 8.446, 4.584], [4.528, 4.132, 0.588], [6.827, 7.029, 1.534], [8.606, 5.225, 9.305], [5.113, 2.102, 5.314], [0.741, 6.152, 5.44], [2.821, 0.16, 7.477], [11.556, 4.921, 12.261], [3.481, 8.153, 11.706], [2.701, 6.925, 8.138], [1.453, 2.443, 5.002], [0.942, 12.283, 11.27], [12.346, 9.024, 0.206], [6.485, 8.632, 8.25], [10.598, 12.387, 0.069], [11.412, 3.982, 4.202]], "Si": [[12.521, 5.801, 3.447], [6.641, 4.784, 1.364], [0.402, 3.922, 0.229], [9.08, 11.606, 1.656], [11.233, 8.997, 2.207], [5.756, 4.148, 4.662], [2.015, 2.325, 2.804], [1.837, 8.079, 6.37], [8.141, 4.872, 7.055], [2.776, 8.781, 9.613], [3.166, 4.321, 2.383]]}}, "run_times": ["a learned potential's quench at 0.5 K/ps in LAMMPS, 4 melts to a run, 4 runs (399 to 401 atoms): 5,568 to 5,772 s each on 4 vCPUs (AMD EPYC).", "a learned potential's quench of 6 small cells in LAMMPS (79 atoms): 289 s on 4 vCPUs (AMD EPYC).", "r²SCAN-D3 relaxation, 6 runs (79 to 82 atoms): 164 to 443 s each on 16 vCPUs (AMD EPYC, Intel Xeon).", "r²SCAN-D3 single point, 6 runs (79 to 82 atoms): 8 to 26 s each on 16 vCPUs (AMD EPYC, Intel Xeon).", "HSE06 single point, 6 runs (79 to 82 atoms): 25 to 84 s each on 16 vCPUs (AMD EPYC, Intel Xeon)."]}